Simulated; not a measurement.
{"formula": "SrIrF6", "space_group": "P-1", "property": "magnetic ordering temperature, exchange couplings and magnons", "method": {"name": "r²SCAN fit to collinear orders' energies, with a classical Monte Carlo", "program": "The DFT code and UppASD 6.0.2", "known_error": "On insulators in our tests, it came within a quarter of the measured ordering temperature for 8 of 17, and was mostly too high."}, "notes": ["These values belong to the calculated collinear order, which may well not be the real one, and another order would have others.", "The couplings are from the energies of collinear orders, with the relaxed crystal held. 20 runs were made, in cells of up to 32 atoms. The k-meshes have 48 to 100 points.", "The model leaves out anisotropy, which can hold a collinear order against a small gain.", "The Curie–Weiss temperature is much rougher than an ordering temperature, and can have the wrong sign where couplings compete.", "A coupling's neighbours are the number of such pairs that an atom of its first site has, on average.", "With the same couplings, quantum spins S would have mean-field and Curie–Weiss temperatures (S + 1)/S times as large as these classical ones.", "The values leave out spin–orbit coupling.", "The remaining notes are on the crystal's structure and ground state.", "With spin–orbit coupling a gap in r²SCAN is usually too narrow, so it needn't be nearer the real one than the gap without.", "The magnetic orders were compared without spin–orbit coupling, which is strong on Ir, and can change which is lowest.", "r²SCAN can choose the wrong magnetic order, or give one to a crystal that really has none."], "caution": "Some of these results are doubtful; see the notes after them.", "values": {"curie_temperature_K": null, "mean_field_temperature_K": null, "curie_weiss_temperature_K": 0.23, "model_keeps_the_order": false, "magnon_bandwidth_meV": null, "mean_spins_with_what_they_induce_μB": {"Ir": 1.0}, "chief_couplings": [{"pair": "Ir–Ir", "distance_Å": 4.6, "neighbours": 2, "J_meV": -0.09}, {"pair": "Ir–Ir", "distance_Å": 4.79, "neighbours": 2, "J_meV": 0.08}, {"pair": "Ir–Ir", "distance_Å": 4.82, "neighbours": 2, "J_meV": 0.06}, {"pair": "Ir–Ir", "distance_Å": 6.16, "neighbours": 2, "J_meV": 0.02}, {"pair": "Ir–Ir", "distance_Å": 6.22, "neighbours": 2, "J_meV": -0.03}, {"pair": "Ir–Ir", "distance_Å": 6.34, "neighbours": 2, "J_meV": 0.0}, {"pair": "Ir–Ir", "distance_Å": 7.04, "neighbours": 2, "J_meV": -0.01}]}, "structure": {"cell": {"a": 4.599, "b": 4.791, "c": 4.821, "alpha": 97.49, "beta": 97.37, "gamma": 97.99}, "sites": [["Sr", "1a", 0, 0, 0], ["Ir", "1h", 0.5, 0.5, 0.5], ["F", "2i", 0.1553, 0.5602, 0.2567], ["F", "2i", 0.2589, 0.1587, 0.5621], ["F", "2i", 0.4436, 0.75, 0.8434]], "relaxed_in": "r²SCAN", "starting_structure": "a guess, made by putting other elements into another crystal's structure, and relaxing or resizing it with learned potentials"}, "ground_state": {"method": "r²SCAN", "program": "dft", "energy_above_hull_meV_per_atom": 0, "magnetic_order": "ferromagnetic", "kind_of_order_is_decided_in_this_method": false}, "notes_on_the_results": {"notes": ["Some of its fitted couplings may be false, so none of these values can be relied on.", "They are fitted to E = −Σ J e·e over pairs of unit vectors, so a positive J favours parallel spins. There are 7 couplings, out to 7.0 Å, which take in those of longer bonds. The fit misses the energies by 0.00 meV per spin, where those energies span 0.48 meV per spin. One of the orders lies 0.21 meV per spin below the calculated order.", "All of one atom's couplings add up to: Ir +0.06 meV.", "Cooled in UppASD, the model ends in another collinear order, 0.21 meV per spin below this order. That gain is 87.6% of the cooled state's energy. In that state the Ir–Ir pairs at 4.60 Å that are parallel in this order have a mean cosine of −1.00, and the Ir–Ir pairs at 6.22 Å that are parallel in this order have a mean cosine of −1.00.", "In a classical Monte Carlo (UppASD) the cooled state orders at 1.3 K, against 1.9 K in mean field. Since that state isn't the collinear order that was calculated, neither of its temperatures is given as a value.", "The fit has strong couplings of opposite signs at about 6.2 Å. They may stand in for a longer bond that it lacks, in which case its ordering temperature and magnons may be far off.", "The remaining notes are on the crystal's structure and ground state.", "The crystal's relaxation began in space group R-3 with 8 atoms in the primitive cell, and didn't keep that symmetry.", "The magnetic order is undecided, since the lowest states are too close to rank with confidence.", "Without a U, the gap in r²SCAN of a compound with moments on an open d shell can be several times too narrow."]}, "run_times": {"this_property": ["r²SCAN single point, 20 runs (spin-polarised): from 7 s (16 atoms, 100 k-points) to 59 s (32 atoms, 48 k-points) on 16 vCPUs, summing to 7.4 min.", "UppASD, classical Heisenberg Monte Carlo temperature scan with the model's ground state (1 spin and 7 couplings per cell, supercells of some thousands of spins): 25 s on 16 vCPUs (AMD EPYC).", "Together these used 2.1 vCPU-hours."]}}